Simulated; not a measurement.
{"material": "Fm-3m CaS(100) on P2₁/c La₂Si₂O₇(001)", "family": "junctions of semiconductors and insulators", "design": {"substrate": "La2Si2O7", "film": "CaS", "fit": 1}, "method": "One abrupt interface between two stoichiometric slabs in vacuum, at 0 K, with the film strained to the substrate. Indices are on the axes of each space group's standard setting. Each crystal was relaxed beforehand in r²SCAN+rVV10 in VASP. The learned potential PET-MAD ranked its faces and endings, and with D3 chose the arrangement, and but for magnetic metals and some other magnets set the film's thinning and inner displacements and each slab's far face, which DFT holds as they are. r²SCAN+rVV10 in our DFT code (PAW, 480 eV, dipole correction) relaxed up to 6 Å on each side of the interface, and the same atoms of each slab alone, for up to three pairs of endings. The values are those of the pair with the highest work of separation less the cost of its two cuts, which is the potential's less what the bare slabs gain in DFT. Band edges are those of the unstrained bulk crystals in HSE06, plus any spin–orbit shift from r²SCAN in VASP, lined up by the atoms' potentials in each slab's middle, and followed to the interface along any field there.", "check_against_measurements": {"summary": "The valence offsets were compared with published measurements on 103 pairs, whatever face was measured, and the conduction offsets on 40, many of them derived from measured gaps. They were 0.91 and 0.93 eV off (root mean square). Half of the valence offsets were within 0.38 eV, but 19 missed by over 1 eV, and the worst by 3.9 eV. Sorted afterwards, those with a face that is said to be made neutral by a partly filled plane, or with a warning of a field, did no better than predicting no change, and those with a gap of over 6 eV were about 1.2 eV off. The work and the dipole are unchecked. About a fifth of the library was added after this comparison: most of its magnets, ordered alloys and semimetals, every crystal of over 24 atoms, and those with Pr, Nd or a noble gas.", "properties": {"valence offset": {"bar": "missed, with a mean error in a change of 0.92 eV, against a bar of 0.35 and 1.76 for predicting no change", "least_change_taken_as_resolved": "0.95 eV"}, "conduction offset": {"bar": "missed, with a mean error in a change of 0.70 eV, against a bar of 0.35 and 1.42 for predicting no change", "least_change_taken_as_resolved": "0.95 eV"}}}, "known_limit": "Our DFT code often warns that a k-mesh, which is shifted off Γ, lacks the crystal's symmetry. For 107 bulk crystals with that warning, the HSE06 gaps were within 0.1 eV of VASP's. Its effect on the slabs is untested.", "warnings": ["Only those faces of La₂Si₂O₇ that have small cells were tried, so it may have one of lower energy.", "Nothing tests how far the two crystals would react in time, or whether this interface could be grown. Other faces, endings or oxygen contents can give very different values."], "substrate": {"formula": "La2Si2O7", "space_group": "P2_1/c", "lattice_lengths_A": [5.424, 8.746, 14.177], "face": "(001)", "cells_in_the_ending": 1, "outer_planes_before_relaxing": "LaO₂, SiO at 0.9 Å, LaO₂ at 2.1 Å, O₂ at 2.4 Å", "on_the_relaxed_bare_face": "each element's outermost atom lies at a depth of 0.0 Å for O, 1.0 Å for La and 1.1 Å for Si", "hse06_gap_eV": 6.95, "r2scan_rvv10_gap_without_spin_orbit_coupling_eV": 5.57, "spin_orbit_coupling_included": true, "bare_ionisation_energy_eV": 7.46, "bare_electron_affinity_eV": 0.51}, "film": {"formula": "CaS", "space_group": "Fm-3m", "lattice_lengths_A": [5.684, 5.684, 5.684], "face": "(100)", "cells_in_the_ending": 1, "outer_planes_before_relaxing": "CaS, CaS at 2.8 Å", "on_the_relaxed_bare_face": "each element's outermost atom lies at a depth of 0.0 Å for S and 0.1 Å for Ca", "note": "The lattice lengths are the unstrained crystal's, and the bare levels the strained film's.", "hse06_gap_eV": 3.4, "r2scan_rvv10_gap_without_spin_orbit_coupling_eV": 2.75, "spin_orbit_coupling_included": false, "bare_ionisation_energy_eV": 5.4, "bare_electron_affinity_eV": 2.01}, "fit": "6 cells of CaS(100) on 2 of La₂Si₂O₇(001), with [001] along [100], in 94.9 Å² and 216 atoms; the film is strained by +2.6% and −4.6% in the plane and +0.7% along its normal", "values": {"valence_offset_eV": 2.04, "conduction_offset_eV": -1.52, "work_of_separation_J_per_m2": 0.81, "shortest_distance_across_A": 2.24, "interface_dipole_eV": -0.02, "alignment": "straddling (type I), with the lower conduction edge in CaS and the higher valence edge in CaS"}, "standard_errors": {}, "definitions": {"valence_offset_eV": "The film's valence edge less the substrate's.", "conduction_offset_eV": "The film's conduction edge less the substrate's.", "work_of_separation_J_per_m2": "The energy to part the interface into two relaxed slabs, with the film still strained.", "shortest_distance_across_A": "The shortest distance between an atom of the substrate and one of the film.", "interface_dipole_eV": "How far joining raises the film's levels against the substrate's, from where a common vacuum level puts them."}, "search": ["the learned potential PET-MAD, with D3's dispersion, relaxed 32 placings of 2 pairs of endings, and has a work of separation of 0.82 J/m² for this one", "La₂Si₂O₇ ends, before relaxing and in one cell of its face, in LaO₂, SiO at 0.9 Å, LaO₂ at 2.1 Å, O₂ at 2.4 Å", "CaS ends, before relaxing and in one cell of its face, in CaS, CaS at 2.8 Å"], "other_endings": ["in the same DFT with La₂Si₂O₇ ending in LaO, O at 0.4 Å, SiO at 1.2 Å, LaO₂ at 2.4 Å, which ranks 0.17 J/m² behind: valence offset +1.77 eV, conduction offset −1.79 eV, dipole +0.71 eV and work of separation 0.75 J/m², with a bare ionisation energy of 6.46 eV for La₂Si₂O₇ and Ca–O nearest across (its joined cell's furthest atom, of Ca, moved 0.86 Å)"], "bonding": "shortest distance across 2.24 Å (Ca–O, the film's atom first); contacts within 1.17 times their covalent radii and 0.7 Å of both atoms' shortest: Ca–O 5.3 per nm² at 2.24–2.53 Å, Ca–Si 1.1 per nm² at 2.93 Å, S–La 5.3 per nm² at 2.99–3.55 Å", "structure": {"cell_A": [[5.424, 0.0, 0.0], [0.0, 17.492, 0.0], [0.0, 0.0, 53.76]], "symbols": "O O La Si O O La O O O Si Si O O O La O O Si La O O O O La Si O O La O O O Si Si O O O La O O Si La O O O O La Si O O La O O O Si Si O O O La O O Si La O O O O La Si O O La O O O Si Si O O O La O O Si La O O O O La Si O O La O O O Si Si O O O La O O Si La O O O O La Si O O La O O O Si Si O O O La O O Si La O O Ca S Ca S Ca S Ca S Ca S Ca S Ca S Ca S Ca S Ca S Ca S Ca S Ca S Ca S Ca S Ca S Ca S Ca S Ca S Ca S Ca S Ca S Ca S Ca S Ca S Ca S Ca S Ca S Ca S Ca S Ca S Ca S Ca S Ca S Ca S Ca S Ca S Ca S Ca S Ca S Ca S Ca S", "substrate_atoms": 132, "positions_from_the_learned_potential_A": [[0.54, 3.92, 8.0], [3.5, 3.25, 7.38], [1.68, 2.15, 7.91], [4.41, 4.22, 8.32], [4.05, 5.78, 8.36], [1.25, 6.98, 9.53], [4.32, 7.54, 9.61], [0.1, 1.23, 9.59], [4.15, 3.62, 9.86], [2.94, 1.24, 9.82], [4.28, 2.06, 10.29], [1.47, 6.64, 11.07], [2.85, 7.35, 11.57], [1.41, 5.08, 11.54], [0.22, 7.45, 11.79], [1.46, 0.93, 11.84], [4.53, 1.91, 11.87], [1.96, 2.87, 12.97], [1.58, 4.43, 13.03], [4.2, 7.08, 13.72], [2.81, 5.11, 13.84], [0.22, 4.67, 13.91], [2.73, 0.29, 14.01], [0.14, 0.74, 14.07], [4.17, 2.7, 14.2], [1.37, 0.06, 14.89], [0.98, 7.25, 14.95], [3.78, 6.43, 16.02], [1.49, 5.32, 16.07], [2.77, 3.1, 16.21], [1.54, 0.69, 16.38], [0.18, 3.02, 16.46], [1.55, 2.23, 16.89], [4.07, 6.52, 17.6], [0.01, 5.73, 18.02], [4.07, 8.06, 18.1], [2.84, 5.65, 18.28], [4.12, 3.43, 18.41], [1.83, 2.32, 18.47], [4.63, 1.5, 19.53], [4.24, 8.68, 19.6], [1.44, 6.04, 20.29], [0.05, 8.01, 20.41], [2.88, 8.45, 20.48], [5.39, 4.08, 20.58], [2.8, 3.64, 20.64], [1.41, 1.67, 20.77], [4.04, 4.3, 21.48], [3.67, 5.86, 21.56], [1.07, 6.73, 22.61], [4.23, 7.86, 22.62], [5.39, 1.29, 22.68], [4.17, 3.64, 22.97], [2.78, 1.34, 22.95], [4.15, 2.08, 23.44], [1.37, 6.71, 24.19], [2.88, 7.16, 24.56], [0.89, 5.3, 24.86], [0.32, 7.79, 24.86], [1.28, 1.09, 24.9], [4.45, 1.72, 24.97], [1.99, 3.02, 25.68], [1.38, 4.38, 26.18], [4.38, 6.33, 26.37], [2.39, 5.41, 26.97], [5.4, 4.26, 26.96], [0.54, 12.67, 8.0], [3.5, 12.0, 7.38], [1.68, 10.9, 7.91], [4.41, 12.96, 8.32], [4.05, 14.52, 8.36], [1.25, 15.73, 9.53], [4.32, 16.29, 9.61], [0.1, 9.98, 9.59], [4.15, 12.36, 9.86], [2.94, 9.98, 9.82], [4.28, 10.81, 10.29], [1.47, 15.38, 11.07], [2.85, 16.1, 11.57], [1.41, 13.82, 11.54], [0.22, 16.19, 11.79], [1.46, 9.67, 11.84], [4.53, 10.66, 11.87], [1.96, 11.62, 12.97], [1.58, 13.18, 13.03], [4.2, 15.82, 13.72], [2.81, 13.85, 13.84], [0.22, 13.41, 13.91], [2.73, 9.04, 14.01], [0.14, 9.48, 14.07], [4.17, 11.45, 14.2], [1.37, 8.81, 14.89], [0.98, 15.99, 14.95], [3.78, 15.17, 16.02], [1.49, 14.06, 16.07], [2.77, 11.84, 16.21], [1.54, 9.43, 16.38], [0.18, 11.76, 16.46], [1.55, 10.97, 16.89], [4.07, 15.27, 17.6], [0.01, 14.47, 18.02], [4.07, 16.81, 18.1], [2.84, 14.39, 18.28], [4.12, 12.17, 18.41], [1.83, 11.06, 18.47], [4.63, 10.25, 19.53], [4.24, 17.43, 19.6], [1.44, 14.79, 20.29], [0.05, 16.76, 20.41], [2.88, 17.2, 20.48], [5.39, 12.82, 20.58], [2.8, 12.38, 20.64], [1.41, 10.42, 20.77], [4.04, 13.03, 21.47], [3.68, 14.6, 21.54], [1.12, 15.56, 22.54], [4.1, 16.57, 22.6], [0.07, 10.11, 22.94], [4.16, 12.4, 22.97], [2.86, 10.05, 22.84], [4.14, 10.86, 23.49], [1.26, 15.4, 24.12], [2.58, 16.2, 24.67], [1.21, 13.85, 24.57], [0.01, 16.27, 24.74], [1.61, 9.92, 25.06], [3.95, 10.61, 25.06], [1.21, 11.77, 26.29], [1.4, 13.36, 26.13], [4.01, 15.59, 26.56], [2.94, 13.59, 26.57], [0.42, 14.31, 27.02], [2.64, 11.95, 46.3], [5.35, 11.95, 46.38], [5.35, 11.96, 43.52], [2.64, 11.95, 43.49], [2.64, 11.95, 40.66], [5.35, 11.95, 40.66], [5.35, 11.95, 37.8], [2.64, 11.95, 37.8], [2.64, 11.95, 34.93], [5.35, 11.95, 34.93], [5.38, 11.93, 32.06], [2.67, 11.91, 32.12], [2.81, 11.9, 28.26], [0.03, 11.85, 29.31], [2.64, 0.29, 46.3], [5.35, 0.29, 46.38], [5.35, 0.3, 43.52], [2.64, 0.29, 43.49], [2.64, 0.29, 40.66], [5.35, 0.29, 40.66], [5.35, 0.29, 37.8], [2.64, 0.29, 37.8], [2.64, 0.29, 34.93], [5.35, 0.29, 34.93], [5.35, 0.29, 32.13], [2.64, 0.29, 32.11], [2.62, 0.37, 29.4], [5.34, 0.21, 28.57], [5.35, 14.87, 46.3], [2.64, 14.87, 46.38], [2.64, 14.87, 43.52], [5.35, 14.87, 43.49], [5.35, 14.87, 40.66], [2.64, 14.87, 40.66], [2.64, 14.87, 37.8], [5.35, 14.87, 37.8], [5.35, 14.87, 34.93], [2.64, 14.87, 34.93], [2.74, 14.79, 32.09], [0.03, 14.9, 32.11], [0.25, 14.6, 29.34], [2.92, 15.07, 29.31], [2.64, 6.12, 46.3], [5.35, 6.12, 46.38], [5.35, 6.13, 43.52], [2.64, 6.12, 43.49], [2.64, 6.12, 40.66], [5.35, 6.12, 40.66], [5.35, 6.12, 37.8], [2.64, 6.12, 37.8], [2.64, 6.12, 34.93], [5.35, 6.12, 34.93], [5.26, 6.11, 32.07], [2.55, 6.18, 32.07], [2.37, 5.96, 29.22], [5.1, 6.34, 29.25], [5.35, 3.21, 46.3], [2.64, 3.21, 46.38], [2.64, 3.21, 43.52], [5.35, 3.21, 43.49], [5.35, 3.21, 40.66], [2.64, 3.21, 40.66], [2.64, 3.21, 37.8], [5.35, 3.21, 37.8], [5.35, 3.21, 34.93], [2.64, 3.21, 34.93], [2.59, 3.23, 32.09], [5.3, 3.18, 32.05], [5.22, 3.17, 28.93], [2.52, 3.13, 29.35], [5.35, 9.04, 46.3], [2.64, 9.04, 46.38], [2.64, 9.04, 43.52], [5.35, 9.04, 43.49], [5.35, 9.04, 40.66], [2.64, 9.04, 40.66], [2.64, 9.04, 37.8], [5.35, 9.04, 37.8], [5.35, 9.04, 34.93], [2.64, 9.04, 34.93], [2.63, 9.1, 32.16], [5.34, 9.02, 32.02], [5.36, 9.15, 29.2], [2.64, 8.94, 28.15]], "relaxed_positions_A": [[0.54, 3.92, 8.0], [3.5, 3.25, 7.38], [1.68, 2.15, 7.91], [4.41, 4.22, 8.32], [4.05, 5.78, 8.36], [1.25, 6.98, 9.53], [4.32, 7.54, 9.61], [0.1, 1.23, 9.59], [4.15, 3.62, 9.86], [2.94, 1.24, 9.82], [4.28, 2.06, 10.29], [1.47, 6.64, 11.07], [2.85, 7.35, 11.57], [1.41, 5.08, 11.54], [0.22, 7.45, 11.79], [1.46, 0.93, 11.84], [4.53, 1.91, 11.87], [1.96, 2.87, 12.97], [1.58, 4.43, 13.03], [4.2, 7.08, 13.72], [2.81, 5.11, 13.84], [0.22, 4.67, 13.91], [2.73, 0.29, 14.01], [0.14, 0.74, 14.07], [4.17, 2.7, 14.2], [1.37, 0.06, 14.89], [0.98, 7.25, 14.95], [3.78, 6.43, 16.02], [1.49, 5.32, 16.07], [2.77, 3.1, 16.21], [1.54, 0.69, 16.38], [0.18, 3.02, 16.46], [1.55, 2.23, 16.89], [4.07, 6.52, 17.6], [0.01, 5.73, 18.02], [4.07, 8.06, 18.1], [2.84, 5.65, 18.28], [4.12, 3.43, 18.41], [1.83, 2.32, 18.47], [4.63, 1.5, 19.53], [4.24, 8.68, 19.6], [1.44, 6.04, 20.29], [0.05, 8.01, 20.41], [2.88, 8.45, 20.48], [5.39, 4.08, 20.58], [2.8, 3.64, 20.64], [1.41, 1.67, 20.77], [4.04, 4.3, 21.48], [3.67, 5.87, 21.56], [1.06, 6.74, 22.62], [4.23, 7.86, 22.61], [5.39, 1.29, 22.69], [4.17, 3.65, 22.98], [2.78, 1.35, 22.97], [4.15, 2.09, 23.46], [1.37, 6.71, 24.19], [2.88, 7.18, 24.56], [0.92, 5.29, 24.86], [0.32, 7.78, 24.88], [1.27, 1.09, 24.91], [4.47, 1.75, 24.99], [1.99, 3.01, 25.73], [1.39, 4.39, 26.2], [4.39, 6.36, 26.39], [2.41, 5.41, 26.98], [5.41, 4.3, 26.99], [0.54, 12.67, 8.0], [3.5, 12.0, 7.38], [1.68, 10.9, 7.91], [4.41, 12.96, 8.32], [4.05, 14.52, 8.36], [1.25, 15.73, 9.53], [4.32, 16.29, 9.61], [0.1, 9.98, 9.59], [4.15, 12.36, 9.86], [2.94, 9.98, 9.82], [4.28, 10.81, 10.29], [1.47, 15.38, 11.07], [2.85, 16.1, 11.57], [1.41, 13.82, 11.54], [0.22, 16.19, 11.79], [1.46, 9.67, 11.84], [4.53, 10.66, 11.87], [1.96, 11.62, 12.97], [1.58, 13.18, 13.03], [4.2, 15.82, 13.72], [2.81, 13.85, 13.84], [0.22, 13.41, 13.91], [2.73, 9.04, 14.01], [0.14, 9.48, 14.07], [4.17, 11.45, 14.2], [1.37, 8.81, 14.89], [0.98, 15.99, 14.95], [3.78, 15.17, 16.02], [1.49, 14.06, 16.07], [2.77, 11.84, 16.21], [1.54, 9.43, 16.38], [0.18, 11.76, 16.46], [1.55, 10.97, 16.89], [4.07, 15.27, 17.6], [0.01, 14.47, 18.02], [4.07, 16.81, 18.1], [2.84, 14.39, 18.28], [4.12, 12.17, 18.41], [1.83, 11.06, 18.47], [4.63, 10.25, 19.53], [4.24, 17.43, 19.6], [1.44, 14.79, 20.29], [0.05, 16.76, 20.41], [2.88, 17.2, 20.48], [5.39, 12.82, 20.58], [2.8, 12.38, 20.64], [1.41, 10.42, 20.77], [4.04, 13.03, 21.47], [3.68, 14.6, 21.55], [1.11, 15.56, 22.54], [4.11, 16.58, 22.6], [0.07, 10.11, 22.95], [4.17, 12.41, 22.98], [2.86, 10.05, 22.84], [4.14, 10.86, 23.49], [1.25, 15.4, 24.13], [2.58, 16.19, 24.67], [1.21, 13.84, 24.58], [-0.0, 16.26, 24.75], [1.62, 9.92, 25.04], [3.94, 10.62, 25.07], [1.21, 11.75, 26.29], [1.39, 13.34, 26.14], [4.0, 15.58, 26.56], [2.92, 13.59, 26.61], [0.4, 14.28, 27.03], [2.64, 11.95, 46.31], [5.35, 11.95, 46.4], [5.35, 11.95, 43.54], [2.64, 11.95, 43.51], [2.63, 11.95, 40.67], [5.35, 11.95, 40.67], [5.35, 11.95, 37.81], [2.63, 11.95, 37.81], [2.63, 11.95, 34.95], [5.35, 11.95, 34.95], [5.38, 11.93, 32.06], [2.67, 11.91, 32.15], [2.82, 11.89, 28.23], [0.04, 11.83, 29.31], [2.64, 0.29, 46.31], [5.35, 0.29, 46.4], [5.35, 0.29, 43.54], [2.64, 0.29, 43.51], [2.63, 0.29, 40.67], [5.35, 0.29, 40.67], [5.35, 0.29, 37.81], [2.63, 0.29, 37.81], [2.63, 0.29, 34.95], [5.35, 0.29, 34.95], [5.35, 0.3, 32.14], [2.64, 0.29, 32.12], [2.61, 0.37, 29.38], [5.35, 0.2, 28.55], [5.35, 14.86, 46.31], [2.64, 14.87, 46.4], [2.64, 14.87, 43.54], [5.35, 14.86, 43.51], [5.35, 14.87, 40.67], [2.63, 14.87, 40.67], [2.63, 14.87, 37.81], [5.35, 14.87, 37.81], [5.35, 14.87, 34.95], [2.63, 14.87, 34.95], [2.73, 14.79, 32.11], [0.02, 14.9, 32.13], [0.24, 14.59, 29.34], [2.92, 15.07, 29.34], [2.64, 6.12, 46.31], [5.35, 6.12, 46.4], [5.35, 6.12, 43.54], [2.64, 6.12, 43.51], [2.63, 6.12, 40.67], [5.35, 6.12, 40.67], [5.35, 6.12, 37.81], [2.63, 6.12, 37.81], [2.63, 6.12, 34.95], [5.35, 6.12, 34.95], [5.26, 6.11, 32.08], [2.55, 6.18, 32.08], [2.37, 5.97, 29.23], [5.1, 6.34, 29.29], [5.35, 3.2, 46.31], [2.64, 3.2, 46.4], [2.64, 3.21, 43.54], [5.35, 3.2, 43.51], [5.35, 3.2, 40.67], [2.63, 3.2, 40.67], [2.63, 3.2, 37.81], [5.35, 3.2, 37.81], [5.35, 3.2, 34.95], [2.63, 3.2, 34.95], [2.59, 3.22, 32.1], [5.3, 3.18, 32.06], [5.2, 3.19, 28.92], [2.5, 3.12, 29.36], [5.35, 9.03, 46.31], [2.64, 9.03, 46.4], [2.64, 9.04, 43.54], [5.35, 9.03, 43.51], [5.35, 9.03, 40.67], [2.63, 9.03, 40.67], [2.63, 9.03, 37.81], [5.35, 9.03, 37.81], [5.35, 9.03, 34.95], [2.63, 9.03, 34.95], [2.63, 9.1, 32.17], [5.34, 9.02, 32.03], [5.35, 9.13, 29.21], [2.63, 8.89, 28.14]], "largest_force_eV_per_A": 0.079}, "run_times": ["structure search with the learned potential PET-MAD and D3 (216 atoms): 410 s on 16 vCPUs (Intel Xeon).", "r²SCAN+rVV10 potentials and edges of a bulk crystal in our DFT code, 2 runs (2 to 44 atoms): 4 to 11 s each on 16 vCPUs (AMD EPYC).", "HSE06 band edges of a bulk crystal in our DFT code (44 atoms): 19 s on 60 vCPUs (AMD EPYC).", "HSE06 band edges of a bulk crystal in our DFT code (2 atoms): 10 s on 16 vCPUs (Intel Xeon).", "r²SCAN+rVV10 relaxation of a slab in our DFT code, 5 runs (84 to 216 atoms): 184 to 2,185 s each on 16 vCPUs (Intel Xeon).", "r²SCAN+rVV10 single point of a slab in our DFT code, 5 runs (84 to 216 atoms): 72 to 600 s each on 16 vCPUs (Intel Xeon)."]}